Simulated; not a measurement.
{"formula": "Y2Ir4ZnSn3", "space_group": "P-4m2", "property": "Bader charges", "method": {"name": "r²SCAN, with Bader's analysis of the density", "program": "our DFT code", "known_error": "In our tests on over 100 crystals, our DFT code's and VASP's mean charges of an element differed by 0.01 e in the median, and by about 0.3 e at most, in perchlorates, where our DFT code's match a calculation with all the electrons."}, "notes": ["Sites are numbered by element in the order of the structure's list, and are given only where an element's atoms differ by 0.05 e or more.", "A Bader charge is not an oxidation state: in a salt it's usually smaller, and in an alloy it also counts how the atoms share the space.", "Our own script averages the atoms' charges, and gives any maximum of the density on a bond between two like atoms of a non-metal or metalloid to those atoms.", "Electrons between the atoms, as in an electride, count as an atom's unless the density has a maximum there.", "The values leave out spin–orbit coupling."], "values": {"mean_charges_e": {"Y": 1.85, "Ir": -1.35, "Zn": 0.32, "Sn": 0.47}, "charges_of_unlike_sites_e": {"Ir1": -1.03, "Ir2": -1.03, "Ir3": -1.68, "Sn1": 0.52, "Sn2": 0.44}, "mean_basin_volumes_Å3": {"Y": 16.2, "Ir": 24.9, "Zn": 13.8, "Sn": 18.7}}, "structure": {"cell": {"a": 4.262, "c": 11.116}, "sites": [["Y", "2g", 0, 0.5, 0.2537], ["Ir", "1a", 0, 0, 0], ["Ir", "1b", 0.5, 0.5, 0], ["Ir", "2g", 0, 0.5, 0.6361], ["Zn", "1c", 0.5, 0.5, 0.5], ["Sn", "1d", 0, 0, 0.5], ["Sn", "2g", 0, 0.5, 0.8663]], "relaxed_in": "r²SCAN", "starting_structure": "a guess, made by putting other elements into a known structure and scaling its cell"}, "ground_state": {"method": "r²SCAN", "program": "our DFT code", "energy_above_hull_meV_per_atom": 106, "magnetic_order": "none"}, "run_times": {"this_property": ["Our DFT code, r²SCAN single point with Bader charges (10 atoms, 432 k-points): 67 s on 4 vCPUs (Intel Xeon)."]}}